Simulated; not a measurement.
{"material": "Fm-3m Ir₂P(111) on I-42d AgGaSe₂(110)", "family": "metals on semiconductors and insulators", "design": {"substrate": "AgGaSe2", "film": "Ir2P", "fit": 1}, "method": "One abrupt interface between two stoichiometric slabs in vacuum, at 0 K, with the film strained to the substrate. Indices are on the axes of each space group's standard setting. Each crystal was relaxed beforehand in r²SCAN+rVV10 in VASP. The learned potential PET-MAD ranked its faces and endings, and with D3 chose the arrangement, and but for magnetic metals and some other magnets set the film's thinning and inner displacements and each slab's far face, which DFT holds as they are. r²SCAN+rVV10 in our DFT code (PAW, 480 eV, dipole correction) relaxed up to 6 Å on each side of the interface, and the same atoms of each slab alone, for up to three pairs of endings. The values are those of the pair with the highest work of separation less the cost of its two cuts, which is the potential's less what the bare slabs gain in DFT. Band edges are those of the unstrained bulk crystals in HSE06, plus any spin–orbit shift from r²SCAN in VASP, lined up by the atoms' potentials in each slab's middle, and followed to the interface along any field there.", "check_against_measurements": {"summary": "The barriers were compared with published measurements on 249 pairs, whatever face was measured and with a pair's two barriers related by its measured gap, and were 0.45 eV off for electrons and 0.53 for holes (root mean square), with the largest misses on wide gaps. Their differences between two substrates under one metal beat predicting none, though for electrons only narrowly without the gaps of over 5 eV, but those between two metals on one substrate didn't: they were 0.44 eV off against 0.38, though 70% of those measured at 0.2 eV or more had the right sign. The works were compared with those of 62 pairs, mostly from liquid drops on ceramics or glass and then raised by 28% (the median by which the solid metals' calculated surface energies exceed their liquids' measured surface tensions), and were 0.76 J/m² too high on average, most of all on nitrides, SiC and diamond, and their differences were worse than predicting none (1.04 against 0.54 J/m²). The dipole is unchecked. Where two metals' barriers were calculated to differ by 0.65 eV or more, the measured difference was typically a third of that, so a ranking of metals is the calculation's, and may not hold in real contacts. The 25 electron barriers that were calculated at 0.6 eV or less, with 1.5 eV or more for holes, were 0.5 eV too low on average. About a fifth of the library was added after this comparison: most of its magnets, ordered alloys and semimetals, every crystal of over 24 atoms, and those with Pr, Nd or a noble gas. Eleven electron barriers with those metals, seven of them Cr's, were then 0.77 eV off, or 0.43 without Cr on BN, which was 2.2 eV too low. Three more were stopped unfinished.", "properties": {"electron barrier": {"bar": "missed, with an error in a change of substrate of 0.63 eV, against a bar of 0.40 and 1.31 for predicting no change", "least_change_taken_as_resolved": "0.65 eV"}, "hole barrier": {"bar": "missed, with an error in a change of substrate of 0.80 eV, against a bar of 0.40 and 1.71 for predicting no change", "least_change_taken_as_resolved": "0.8 eV"}}, "failed": {"a barrier's change between two metals on one substrate": "an error of 0.44 eV, against a bar of 0.40 and 0.38 for predicting no change", "work of separation": "an error in a change of 1.04 J/m², against a bar of 0.45 and 0.54 for predicting no change"}}, "known_limit": "Against measurements of liquid metals on crystals with a gap, this method's works of separation did worse than predicting no change. They are those of ideal, clean faces, and can be many times the measured ones, above all on diamond, SiC and nitrides. Our DFT code often warns that a k-mesh, which is shifted off Γ, lacks the crystal's symmetry. For 107 bulk crystals with that warning, the HSE06 gaps were within 0.1 eV of VASP's. Its effect on the slabs is untested.", "warnings": ["Nothing tests how far the two crystals would react in time, or whether this interface could be grown. Other faces, endings or oxygen contents can give very different values."], "caution": "Some of these results are doubtful; see the notes after them.", "substrate": {"formula": "AgGaSe2", "space_group": "I-42d", "lattice_lengths_A": [5.982, 5.982, 10.955], "face": "(110)", "cells_in_the_ending": 1, "outer_planes_before_relaxing": "AgGaSe₂, AgGaSe₂ at 2.2 Å", "on_the_relaxed_bare_face": "each element's outermost atom lies at a depth of 0.0 Å for Se, 1.1 Å for Ag and 1.1 Å for Ga", "hse06_gap_eV": 1.39, "r2scan_rvv10_gap_without_spin_orbit_coupling_eV": 0.83, "spin_orbit_coupling_included": true, "bare_ionisation_energy_eV": 5.96, "bare_electron_affinity_eV": 4.57}, "film": {"formula": "Ir2P", "space_group": "Fm-3m", "lattice_lengths_A": [5.531, 5.531, 5.531], "face": "(111)", "cells_in_the_ending": 1, "outer_planes_before_relaxing": "Ir, P at 0.8 Å, Ir at 1.6 Å", "on_the_relaxed_bare_face": "each element's outermost atom lies at a depth of 0.0 Å for Ir and 0.7 Å for P", "note": "The lattice lengths are the unstrained crystal's, and the bare levels the strained film's.", "bare_work_function_eV": 5.05}, "fit": "7 cells of Ir₂P(111) on 2 of AgGaSe₂(110), with [1-21] along [1-11], in 92.7 Å² and 172 atoms; the film is strained by +2.2% and −2.2% in the plane and +0.3% along its normal", "values": {"electron_barrier_eV": 0.41, "hole_barrier_eV": 0.98, "work_of_separation_J_per_m2": 1.59, "shortest_distance_across_A": 2.46, "interface_dipole_eV": 0.06}, "standard_errors": {}, "definitions": {"electron_barrier_eV": "The substrate's conduction edge less the Fermi level.", "hole_barrier_eV": "The Fermi level less the substrate's valence edge.", "work_of_separation_J_per_m2": "The energy to part the interface into two relaxed slabs, with the film still strained.", "shortest_distance_across_A": "The shortest distance between an atom of the substrate and one of the film.", "interface_dipole_eV": "How far joining raises the film's levels against the substrate's, from where a common vacuum level puts them."}, "search": ["the learned potential PET-MAD, with D3's dispersion, relaxed 32 placings, and has a work of separation of 1.72 J/m² for this one", "AgGaSe₂ ends, before relaxing and in one cell of its face, in AgGaSe₂, AgGaSe₂ at 2.2 Å", "Ir₂P ends, before relaxing and in one cell of its face, in Ir, P at 0.8 Å, Ir at 1.6 Å"], "other_endings": [], "bonding": "shortest distance across 2.46 Å (Ir–Ga, the film's atom first); contacts within 1.17 times their covalent radii and 0.7 Å of both atoms' shortest: Ir–Ga 4.3 per nm² at 2.46–2.63 Å, Ir–Se 8.6 per nm² at 2.48–2.64 Å, Ir–Ag 7.6 per nm² at 2.73–3.22 Å", "structure": {"cell_A": [[6.92, 0.0, 0.0], [3.42, 13.391, 0.0], [0.0, 0.0, 48.0]], "symbols": "Se Ag Ga Se Se Ag Ga Se Se Ag Ga Se Se Ag Ga Se Se Ag Ga Se Se Ag Ga Se Se Ag Ga Se Se Ag Ga Se Se Ag Ga Se Se Ag Ga Se Se Ag Ga Se Se Ag Ga Se Se Ag Ga Se Se Ag Ga Se Se Ag Ga Se Se Ag Ga Se Se Ag Ga Se Se Ag Ga Se Se Ag Ga Se Se Ag Ga Se Se Ag Ga Se Se Ag Ga Se Ir P Ir Ir P Ir Ir P Ir Ir P Ir Ir P Ir Ir P Ir Ir P Ir Ir P Ir Ir P Ir Ir P Ir Ir P Ir Ir P Ir Ir P Ir Ir P Ir Ir P Ir Ir P Ir Ir P Ir Ir P Ir Ir P Ir Ir P Ir Ir P Ir Ir P Ir Ir P Ir Ir P Ir Ir P Ir Ir P Ir Ir P Ir Ir P Ir", "substrate_atoms": 88, "positions_from_the_learned_potential_A": [[2.89, 6.03, 6.69], [2.32, 3.78, 7.8], [6.45, 0.19, 7.81], [6.92, 2.49, 7.35], [6.27, 5.83, 9.26], [7.17, 13.24, 9.11], [6.02, 3.42, 9.37], [3.77, 2.53, 9.56], [7.19, 2.64, 11.35], [6.9, 0.01, 11.5], [2.58, 3.34, 11.49], [2.69, 5.75, 11.58], [3.59, 2.41, 13.47], [6.05, 3.35, 13.6], [3.46, 0.0, 13.6], [6.33, 5.96, 13.73], [2.87, 5.96, 15.58], [2.58, 3.35, 15.71], [6.92, 0.0, 15.71], [7.05, 2.41, 15.84], [6.17, 5.76, 17.7], [3.46, 0.0, 17.83], [6.05, 3.35, 17.83], [3.75, 2.61, 17.96], [7.21, 2.61, 19.81], [6.92, 0.0, 19.94], [2.58, 3.35, 19.94], [2.71, 5.76, 20.07], [3.59, 2.41, 21.93], [6.05, 3.35, 22.06], [3.46, 0.0, 22.06], [6.33, 5.96, 22.19], [2.82, 6.06, 24.11], [2.71, 3.46, 24.18], [0.02, 0.03, 24.15], [7.21, 2.42, 24.18], [6.14, 5.77, 26.18], [6.82, 13.29, 26.23], [6.18, 3.33, 26.13], [3.91, 2.56, 26.29], [7.5, 2.42, 27.95], [5.4, 12.36, 28.58], [2.93, 2.91, 28.51], [1.96, 6.58, 28.75], [8.06, 12.72, 6.69], [7.49, 10.48, 7.8], [4.7, 6.89, 7.81], [5.17, 9.19, 7.35], [4.52, 12.53, 9.26], [2.0, 6.54, 9.11], [4.27, 10.12, 9.37], [8.94, 9.23, 9.56], [5.44, 9.34, 11.35], [5.15, 6.71, 11.5], [7.75, 10.03, 11.49], [7.86, 12.45, 11.58], [8.76, 9.1, 13.47], [4.29, 10.04, 13.6], [8.63, 6.7, 13.6], [4.58, 12.66, 13.73], [8.04, 12.66, 15.58], [7.76, 10.04, 15.71], [5.17, 6.7, 15.71], [5.3, 9.1, 15.84], [4.42, 12.45, 17.7], [8.63, 6.7, 17.83], [4.29, 10.04, 17.83], [8.92, 9.31, 17.96], [5.46, 9.31, 19.81], [5.17, 6.7, 19.94], [7.76, 10.04, 19.94], [7.88, 12.45, 20.07], [8.76, 9.1, 21.93], [4.29, 10.04, 22.06], [8.63, 6.7, 22.06], [4.58, 12.66, 22.19], [8.08, 12.64, 24.01], [7.73, 9.99, 24.16], [5.15, 6.73, 24.18], [5.26, 9.13, 24.37], [4.35, 12.42, 26.19], [8.43, 7.08, 26.14], [4.24, 10.0, 26.4], [8.8, 9.65, 26.55], [5.17, 8.92, 28.44], [5.31, 4.85, 28.52], [8.38, 10.96, 28.59], [5.06, 0.11, 28.42], [1.75, 6.59, 41.31], [4.06, 2.76, 40.65], [2.94, 4.67, 39.75], [4.15, 2.77, 38.21], [3.02, 4.68, 37.39], [1.87, 6.59, 36.6], [3.07, 4.68, 35.0], [1.92, 6.6, 34.23], [4.25, 2.77, 33.4], [2.04, 6.64, 31.89], [4.35, 6.62, 31.06], [3.14, 4.77, 30.19], [5.22, 4.67, 41.31], [0.61, 0.85, 40.65], [6.4, 2.76, 39.75], [0.7, 0.85, 38.21], [6.48, 2.77, 37.39], [5.33, 4.68, 36.6], [6.55, 2.77, 34.99], [5.39, 4.68, 34.22], [0.82, 0.86, 33.36], [5.44, 4.7, 31.84], [7.8, 4.67, 31.04], [6.58, 2.87, 30.2], [5.23, 0.85, 41.31], [4.04, 10.41, 40.65], [9.83, 12.33, 39.75], [4.13, 10.42, 38.21], [9.91, 12.33, 37.39], [5.34, 0.85, 36.6], [9.97, 12.34, 34.99], [5.41, 0.87, 34.21], [4.21, 10.42, 33.39], [5.49, 0.87, 31.84], [0.84, 0.9, 30.92], [10.01, 12.34, 30.16], [1.76, 2.76, 41.31], [7.5, 12.33, 40.65], [2.95, 0.85, 39.75], [7.59, 12.33, 38.21], [3.03, 0.85, 37.39], [1.88, 2.77, 36.6], [3.09, 0.85, 34.99], [1.94, 2.76, 34.21], [7.68, 12.33, 33.4], [2.04, 2.74, 31.76], [4.33, 2.78, 31.01], [3.27, 0.87, 30.13], [8.66, 10.41, 41.31], [4.05, 6.59, 40.65], [2.92, 8.5, 39.75], [4.14, 6.59, 38.21], [3.0, 8.51, 37.39], [8.77, 10.42, 36.6], [3.06, 8.52, 35.01], [8.83, 10.42, 34.22], [4.26, 6.61, 33.44], [8.87, 10.39, 31.78], [4.23, 10.41, 31.02], [3.23, 8.42, 30.11], [5.19, 12.33, 41.31], [7.51, 8.5, 40.65], [6.38, 10.41, 39.75], [7.6, 8.51, 38.21], [6.46, 10.42, 37.39], [5.31, 12.33, 36.6], [6.5, 10.44, 35.0], [5.35, 12.35, 34.2], [7.68, 8.53, 33.42], [5.39, 12.34, 31.76], [7.69, 12.31, 31.1], [6.58, 10.33, 30.12], [5.21, 8.5, 41.31], [7.52, 4.67, 40.65], [6.39, 6.59, 39.75], [7.61, 4.68, 38.21], [6.47, 6.59, 37.39], [5.32, 8.51, 36.6], [6.54, 6.59, 35.0], [5.38, 8.51, 34.23], [7.73, 4.67, 33.38], [5.44, 8.51, 31.84], [7.72, 8.5, 31.05], [6.76, 6.56, 30.22]], "relaxed_positions_A": [[2.89, 6.03, 6.69], [2.32, 3.78, 7.8], [6.45, 0.19, 7.81], [6.92, 2.49, 7.35], [6.27, 5.83, 9.26], [7.17, 13.24, 9.11], [6.02, 3.42, 9.37], [3.77, 2.53, 9.56], [7.19, 2.64, 11.35], [6.9, 0.01, 11.5], [2.58, 3.34, 11.49], [2.69, 5.75, 11.58], [3.59, 2.41, 13.47], [6.05, 3.35, 13.6], [3.46, 0.0, 13.6], [6.33, 5.96, 13.73], [2.87, 5.96, 15.58], [2.58, 3.35, 15.71], [6.92, 0.0, 15.71], [7.05, 2.41, 15.84], [6.17, 5.76, 17.7], [3.46, 0.0, 17.83], [6.05, 3.35, 17.83], [3.75, 2.61, 17.96], [7.21, 2.61, 19.81], [6.92, 0.0, 19.94], [2.58, 3.35, 19.94], [2.71, 5.76, 20.07], [3.59, 2.41, 21.93], [6.05, 3.35, 22.06], [3.46, 0.0, 22.06], [6.33, 5.96, 22.19], [2.82, 6.05, 24.1], [2.68, 3.46, 24.16], [0.03, 0.0, 24.17], [7.19, 2.39, 24.18], [6.17, 5.75, 26.16], [6.86, 13.32, 26.23], [6.17, 3.3, 26.15], [3.87, 2.61, 26.3], [7.45, 2.38, 27.97], [5.4, 12.4, 28.59], [2.89, 2.87, 28.54], [1.97, 6.58, 28.76], [8.06, 12.72, 6.69], [7.49, 10.48, 7.8], [4.7, 6.89, 7.81], [5.17, 9.19, 7.35], [4.52, 12.53, 9.26], [2.0, 6.54, 9.11], [4.27, 10.12, 9.37], [8.94, 9.23, 9.56], [5.44, 9.34, 11.35], [5.15, 6.71, 11.5], [7.75, 10.03, 11.49], [7.86, 12.45, 11.58], [8.76, 9.1, 13.47], [4.29, 10.04, 13.6], [8.63, 6.7, 13.6], [4.58, 12.66, 13.73], [8.04, 12.66, 15.58], [7.76, 10.04, 15.71], [5.17, 6.7, 15.71], [5.3, 9.1, 15.84], [4.42, 12.45, 17.7], [8.63, 6.7, 17.83], [4.29, 10.04, 17.83], [8.92, 9.31, 17.96], [5.46, 9.31, 19.81], [5.17, 6.7, 19.94], [7.76, 10.04, 19.94], [7.88, 12.45, 20.07], [8.76, 9.1, 21.93], [4.29, 10.04, 22.06], [8.63, 6.7, 22.06], [4.58, 12.66, 22.19], [8.08, 12.64, 24.0], [7.69, 10.02, 24.14], [5.16, 6.69, 24.18], [5.25, 9.09, 24.35], [4.41, 12.37, 26.16], [8.49, 7.07, 26.16], [4.23, 9.95, 26.39], [8.78, 9.66, 26.53], [5.17, 8.92, 28.45], [5.31, 4.89, 28.54], [8.44, 10.91, 28.62], [5.05, 0.09, 28.42], [1.75, 6.59, 41.36], [4.06, 2.77, 40.71], [2.93, 4.68, 39.8], [4.15, 2.77, 38.26], [3.01, 4.69, 37.44], [1.86, 6.6, 36.65], [3.07, 4.69, 35.04], [1.92, 6.61, 34.27], [4.24, 2.77, 33.43], [2.02, 6.67, 31.9], [4.31, 6.63, 31.13], [3.15, 4.76, 30.21], [5.21, 4.68, 41.36], [0.61, 0.85, 40.71], [6.4, 2.77, 39.8], [0.7, 0.86, 38.26], [6.48, 2.77, 37.44], [5.33, 4.69, 36.65], [6.54, 2.78, 35.03], [5.39, 4.69, 34.26], [0.82, 0.88, 33.41], [5.42, 4.72, 31.89], [7.77, 4.67, 31.08], [6.52, 2.91, 30.22], [5.23, 0.86, 41.36], [4.04, 10.42, 40.71], [9.83, 12.33, 39.8], [4.13, 10.43, 38.26], [9.91, 12.34, 37.44], [5.34, 0.86, 36.65], [9.97, 12.36, 35.03], [5.41, 0.88, 34.24], [4.21, 10.43, 33.43], [5.48, 0.87, 31.84], [0.83, 0.9, 30.98], [10.04, 12.32, 30.17], [1.76, 2.77, 41.36], [7.49, 12.33, 40.71], [2.94, 0.86, 39.8], [7.58, 12.34, 38.26], [3.03, 0.86, 37.44], [1.87, 2.77, 36.65], [3.09, 0.86, 35.04], [1.93, 2.77, 34.25], [7.69, 12.33, 33.45], [2.02, 2.75, 31.78], [4.3, 2.78, 31.05], [3.26, 0.86, 30.14], [8.66, 10.42, 41.36], [4.05, 6.59, 40.71], [2.92, 8.51, 39.8], [4.14, 6.6, 38.26], [3.0, 8.51, 37.44], [8.77, 10.43, 36.65], [3.05, 8.52, 35.06], [8.83, 10.43, 34.26], [4.26, 6.63, 33.48], [8.86, 10.4, 31.8], [4.23, 10.42, 31.07], [3.23, 8.45, 30.11], [5.19, 12.33, 41.36], [7.5, 8.51, 40.71], [6.38, 10.42, 39.8], [7.59, 8.51, 38.26], [6.46, 10.43, 37.44], [5.31, 12.34, 36.65], [6.49, 10.45, 35.04], [5.35, 12.35, 34.24], [7.68, 8.54, 33.46], [5.39, 12.35, 31.82], [7.69, 12.31, 31.15], [6.57, 10.4, 30.14], [5.2, 8.51, 41.36], [7.52, 4.68, 40.71], [6.39, 6.59, 39.8], [7.61, 4.69, 38.26], [6.47, 6.6, 37.44], [5.32, 8.51, 36.65], [6.54, 6.59, 35.04], [5.38, 8.53, 34.27], [7.74, 4.68, 33.4], [5.43, 8.52, 31.84], [7.69, 8.52, 31.09], [6.76, 6.55, 30.22]], "largest_force_eV_per_A": 0.024}, "notes_on_the_results": {"warnings": ["The joined cell has rearranged, moving an atom of Ag in AgGaSe₂ by 2.2 Å, and another search could end elsewhere.", "The crystals have begun to react or mix, and the values include that. These atoms have lost at least half of their shortest bonds to their own crystal, and are bonded to the other: 2 Se of AgGaSe₂ (from Ga to Ir)."]}, "run_times": ["structure search with the learned potential PET-MAD and D3 (172 atoms): 561 s on 16 vCPUs (AMD EPYC).", "r²SCAN+rVV10 potentials and edges of a bulk crystal in our DFT code (8 atoms): 7 s on 16 vCPUs (Intel Xeon).", "HSE06 band edges of a bulk crystal in our DFT code (8 atoms): 15 s on 16 vCPUs (AMD EPYC).", "r²SCAN+rVV10 relaxation of a slab in our DFT code, 3 runs (84 to 172 atoms): 232 to 1,372 s each on 16 vCPUs (Intel Xeon).", "r²SCAN+rVV10 single point of a slab in our DFT code (172 atoms): 559 s on 60 vCPUs (Intel Xeon).", "r²SCAN+rVV10 single point of a slab in our DFT code, 2 runs (84 to 88 atoms): 224 to 304 s each on 16 vCPUs (Intel Xeon)."]}